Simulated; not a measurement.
{"formula": "SrCu3Ge", "space_group": "P4/nmm", "property": "plasma frequency and Fermi velocity", "method": {"name": "r²SCAN", "program": "The DFT code and BoltzTraP2 26.3.1", "known_error": "In our tests on 28 metals, its plasma frequencies missed the measured ones by 13% in the median and were mostly too high, most of all in the magnets Fe and FeSn, at 1.7 and 2.6 times the measured."}, "notes": ["BoltzTraP2 interpolated the bands from 729 irreducible k-points. The sums over the Fermi surface are at 300 K, without spin–orbit coupling. The plasma frequency is Drude's, unscreened. All electrons are taken to have one mean free path λ, which isn't calculated. Correlations that make electrons heavier are left out."], "structure": {"origin_choice": 2, "cell": {"a": 5.938, "c": 5.12}, "sites": [["Sr", "2a", 0.75, 0.25, 0], ["Cu", "2c", 0.25, 0.25, 0.2306], ["Cu", "4e", 0, 0, 0.5], ["Ge", "2c", 0.25, 0.25, 0.742]], "relaxed_in": "r²SCAN", "starting_structure": "a guess, made by putting other elements into another crystal's structure, and relaxing or resizing it with learned potentials"}, "values": {"plasma_frequency_eV": 4.88, "rms_fermi_velocity_1e5_m_per_s": 5.74, "resistivity_times_mean_free_path_1e-16_ohm_m2": 13.2, "lowest_plasma_frequency_eV": 4.15, "highest_plasma_frequency_eV": 6.08, "resistivity_times_mean_free_path_along_best_axis_1e-16_ohm_m2": 9.87, "resistivity_times_mean_free_path_along_worst_axis_1e-16_ohm_m2": 15.9}, "ground_state": {"method": "r²SCAN", "program": "dft", "energy_above_hull_meV_per_atom": 94, "magnetic_order": "none"}, "notes_on_the_results": {"notes": ["The plasma frequency is 4.15 eV in the ab plane and 6.08 along c, with a root mean square of 4.88. On their own k-mesh, these sums have 0.50 states per eV and atom at the Fermi level.", "The resistivity times λ is 15.9 × 10⁻¹⁶ Ω m² in the ab plane and 9.87 along c, with a harmonic mean of 13.2."]}, "run_times": {"this_property": ["r²SCAN single point with band energies (10 atoms, 250 k-points, bands at 54 k-points): 24 s on 4 vCPUs (Intel Xeon).", "r²SCAN single point with band energies, 6 runs (10 atoms, 250 k-points): from 10 s (bands at 120 k-points) to 24 s (bands at 729 k-points) on 16 vCPUs (AMD EPYC), summing to 1.7 min.", "BoltzTraP2, band interpolation and Boltzmann transport, 4 runs (10 atoms, 4 bands): from 7 s (120 irreducible k-points) to 16 s (729 irreducible k-points) on 4 vCPUs (AMD EPYC), summing to 43 s.", "Together these used 31 vCPU-minutes."]}}